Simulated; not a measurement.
{"film": "amorphous Ga–Zn oxide (Ga:Zn = 1:1)", "defect": "an added H₂ molecule", "series": "H₂ molecules in amorphous Ga–Zn oxide (Ga:Zn = 1:1), from site to site", "method": "Plane-wave PAW DFT in our DFT code, at the one k-point (¼, ¼, ¼) and at the film's own fixed lattice. r²SCAN found the structures, with the middle of a smooth cutoff at 330 eV in the searches and then at 540 eV. HSE06, DD-PBE0 and HISS are single points at those structures, at 510 eV. DD-PBE0 has 1/ε∞ = 0.306 of exact exchange, by the film's calculated ε∞, and HISS is a double range-separated hybrid. An even number of electrons was relaxed without spin, and then tested for a lower magnetic state in r²SCAN, but in the hybrids only at saddles with a narrow gap. \"HSE06, relaxed\" is no single point, but has each structure converged again in HSE06. At each charge DFT relaxed starting structures about the site, and for a full shell that stayed there a learned potential proposed more. The lowest form at the site was taken, which needn't be the lowest in the cell. Where hops were searched, it then settled, step by step, into any lower minimum that it reaches with its electrons kept, either over less than 0.2 eV or, if that minimum is no hop away, by a way no higher than its lowest hop. Values are for the settled form unless they say otherwise. Only intact H₂ was searched, and a split pair may lie lower. Its turning is treated as a harmonic vibration, which is crude in a wide void. A hop moves an O or H by over 1.5 Å to another site, or changes what an H is bonded to. It keeps any trapped electrons at every minimum and saddle on its way, and in r²SCAN has a barrier back of at least 0.15 eV. Its barrier is r²SCAN's highest saddle over the start, with no zero-point energy or correction for images. Where it has several, those within 0.1 eV of that one were tested too, and some lower ones, as where its prefactor is large. Its rate adds the waiting time over any of them that lengthens the wait by a quarter or more in some method. An untested one may still be the slowest. A rate is along that one way, and counts no time in any minimum but the start. A hop's end may fall further. A single hop may be undone, so these aren't the activation energies of diffusion. Climbing-image nudged elastic bands (NEBs) ran towards the likeliest neighbouring minima. A saddle was sought at each hump, and any that converged was relaxed down both sides, until saddles, or NEBs with no hump, joined the two ends, or a few rounds had run. The lowest hops found are given, with each sort of end in turn. Rates are from harmonic transition-state theory with quantum modes and no thermal expansion, times Skodje and Truhlar's tunnelling factor for a parabolic barrier. A prefactor is one saddle's rate divided by exp(−barrier/kT), so it includes the zero-point energy, which the barrier leaves out. Every method's rate has r²SCAN's prefactor, in which any other mode within 15 cm⁻¹ of zero counts as 15. The modes are the whole cell's, at the lower cutoff. Structures and charges are r²SCAN's. In, Ga and Zn count as bonded to O within 2.65, 2.35 and 2.5 Å, and to H within 2.45, 2.2 and 2.25. A bond to O is broken or made if it passes that by 0.15 Å on both sides. Coordinates are in Å from the O, the vacant site, the H or the middle of two H.", "film's_making": "The film is modelled by 8 cubic, periodic and stoichiometric cells of 162 atoms, with no surface and no hydrogen of their own. A learned potential cooled each from a melt, at 10 K/ps from 1,900 to 700 K, at no pressure. r²SCAN relaxed the cells to zero pressure, though a cube keeps a shear stress of about 1 GPa, and aged them: it put a vacancy (neutral, and +2) or a proton at each O, or a hydride beside each metal atom, relaxed, undid that and relaxed again, and kept any form that was over 0.04 eV lower with no O–O or metal–metal bond. A wider search can still find lower ones. A sputtered or ALD film isn't made so, and its structure may differ.", "known_errors": "At 34 sites r²SCAN's search was repeated with twice the effort and another seed. Of their 50 lowest barriers, 37 stayed within 0.05 eV. The rest moved by a median of 24%, and three several-fold, mostly as the defect began in another form. At the full cutoff and with opposite finite differences, 12 hops' r²SCAN prefactors moved by 0.08 of a decade (root mean square; 20%), but the harmonic approximation itself wasn't tested. Converged again in cells eight times as large, in r²SCAN at the lower cutoff, 61 barriers moved by 0.10 eV (root mean square; 12% of their mean), and most where the defect rearranges the film widely. Nine more had saddles whose filled level lay over r²SCAN's conduction edge or within 0.3 eV of it, and at least four of those ionised. Even with their electrons kept at the defect, the nine fell by 25% on average (17% in HSE06 at those structures), and two by over 75%. At the same structures, 31 r²SCAN barriers differed in VASP by 0.05 eV (root mean square; 6%). Against the RPA at the same structures, 36 barriers of defects with H were on average 12% lower in r²SCAN, and 7 to 8% in HSE06 and DD-PBE0, while HISS's scattered by 12%. For 24 of bare vacancies, the root mean square difference was 5% in HSE06 and DD-PBE0, 10% in r²SCAN and 14% in HISS.", "lab_check": "We found no measured barrier or rate that is known to be this defect's, so these values are unchecked. Models of films' anneals and transistors' drift that were built on like calculations have missed their tests against measurements.", "cell": {"atoms": "Ga36 Zn36 O90", "side_Å": 12.71, "film's_density_g/cm³": 5.17}, "site": "cell 3, site 139, an O that was chosen beside its cell's widest void", "charges": [{"charge": "0", "start": {"hydrogen_is": "H₂", "hydrogen": [{"nearest_O_Å": 2.256, "other_H_Å": 0.747, "Bader_charge_e": 0.02}, {"nearest_O_Å": 2.363, "other_H_Å": 0.747, "Bader_charge_e": -0.03}]}, "search": "66 relaxations at neighbouring places, 45 NEBs and 44 saddles", "ionising": "It can give electrons to the conduction band, as it becomes two hydroxyls. In r²SCAN the lowest such way found has its top 1.92 eV over the start. That is only an upper bound, and has no rate, since the band lies well over its true edge at this k-point.", "hops": [{"hop": "H₂ moves to another place", "saddles_on_the_way": 1, "H_moves_Å": [2.33, 3.53], "film's_change": {"furthest_move": "O by 0.06 Å"}, "saddle": {"its_unstable_mode_moves_most": "H", "hydrogen": [{"nearest_O_Å": 1.948, "other_H_Å": 0.751, "Bader_charge_e": 0.04}, {"nearest_O_Å": 2.28, "other_H_Å": 0.751, "Bader_charge_e": -0.06}], "atoms_within_3.5_Å_of_the_moving_H_xyz": "H 0.00 0.00 0.00; H 0.61 -0.43 -0.10; O -1.49 0.84 -1.51; O -1.14 1.12 1.66; Zn 0.21 1.07 -2.29; Zn -1.53 2.05 -0.03; O 2.06 -1.72 -0.29; Ga 0.45 1.04 2.55; O 1.16 -0.58 2.76; Zn 2.52 -1.28 1.61; O 2.27 0.62 -2.29; Ga 3.17 -0.52 -1.03; O 1.47 2.42 1.93; O 3.43 0.27 0.61", "imaginary_wavenumber_cm⁻¹": 179}, "end": {"hydrogen_is": "H₂", "hydrogen": [{"nearest_O_Å": 2.41, "other_H_Å": 0.753, "Bader_charge_e": -0.01}, {"nearest_O_Å": 2.341, "other_H_Å": 0.753, "Bader_charge_e": 0.01}]}, "end_over_the_start_eV": {"r²SCAN": 0.07, "HSE06": 0.08, "DD-PBE0": 0.07, "HISS": 0.06, "HSE06, relaxed": 0.08}, "barrier_eV": {"r²SCAN": 0.29, "HSE06": 0.29, "DD-PBE0": 0.28, "HISS": 0.28, "HSE06, relaxed": 0.29}, "barrier's_range_across_methods": {"eV": 0.01, "percent_of_their_mean": 4}, "zero-point_change_eV": 0.01, "rates": {"100 °C": {"prefactor_THz": 2.1, "log10_of_the_rate_per_second": {"r²SCAN": 8.4, "HSE06": 8.4, "DD-PBE0": 8.5, "HISS": 8.5, "HSE06, relaxed": 8.4}, "range_in_decades": 0.2, "H's_rate_over_D's": 1.3}, "250 °C": {"prefactor_THz": 2.3, "log10_of_the_rate_per_second": {"r²SCAN": 9.6, "HSE06": 9.5, "DD-PBE0": 9.6, "HISS": 9.6, "HSE06, relaxed": 9.5}, "range_in_decades": 0.1, "H's_rate_over_D's": 1.4}, "400 °C": {"prefactor_THz": 2.3, "log10_of_the_rate_per_second": {"r²SCAN": 10.2, "HSE06": 10.2, "DD-PBE0": 10.3, "HISS": 10.3, "HSE06, relaxed": 10.2}, "range_in_decades": 0.1, "H's_rate_over_D's": 1.4}}}, {"hop": "H₂ moves to another place", "saddles_on_the_way": 1, "H_moves_Å": [5.08, 5.5], "film's_change": {"furthest_move": "O by 0.17 Å"}, "saddle": {"its_unstable_mode_moves_most": "H", "hydrogen": [{"nearest_O_Å": 1.936, "other_H_Å": 0.749, "Bader_charge_e": 0.04}, {"nearest_O_Å": 2.132, "other_H_Å": 0.749, "Bader_charge_e": -0.07}], "atoms_within_3.5_Å_of_the_moving_H_xyz": "H 0.00 0.00 0.00; H 0.42 -0.38 -0.48; O -1.88 -0.37 0.93; Zn -1.22 1.42 1.29; O 0.17 2.41 0.31; Zn 1.54 1.78 -0.89; Zn -2.21 -0.91 -0.98; O 1.18 -1.52 -1.86; Zn -0.81 -1.61 1.99; O 2.71 0.37 -0.32; Ga 2.78 -1.27 -1.09; O -1.19 -1.19 -2.79; O 0.86 1.49 -2.78; Zn 0.44 -0.24 -3.24; Ga -0.18 -2.72 -2.02", "imaginary_wavenumber_cm⁻¹": 202}, "end": {"hydrogen_is": "H₂", "hydrogen": [{"nearest_O_Å": 2.295, "other_H_Å": 0.752, "Bader_charge_e": 0.06}, {"nearest_O_Å": 2.573, "other_H_Å": 0.752, "Bader_charge_e": -0.08}]}, "end_over_the_start_eV": {"r²SCAN": -0.05, "HSE06": -0.03, "DD-PBE0": -0.03, "HISS": -0.02, "HSE06, relaxed": -0.03}, "barrier_eV": {"r²SCAN": 0.7, "HSE06": 0.75, "DD-PBE0": 0.76, "HISS": 0.82, "HSE06, relaxed": 0.75}, "barrier's_range_across_methods": {"eV": 0.13, "percent_of_their_mean": 17}, "zero-point_change_eV": -0.01, "rates": {"100 °C": {"prefactor_THz": 5.6, "log10_of_the_rate_per_second": {"r²SCAN": 3.3, "HSE06": 2.6, "DD-PBE0": 2.4, "HISS": 1.6, "HSE06, relaxed": 2.6}, "range_in_decades": 1.7, "H's_rate_over_D's": 1.3}, "250 °C": {"prefactor_THz": 5.4, "log10_of_the_rate_per_second": {"r²SCAN": 6.0, "HSE06": 5.5, "DD-PBE0": 5.4, "HISS": 4.8, "HSE06, relaxed": 5.5}, "range_in_decades": 1.2, "H's_rate_over_D's": 1.3}, "400 °C": {"prefactor_THz": 5.3, "log10_of_the_rate_per_second": {"r²SCAN": 7.5, "HSE06": 7.1, "DD-PBE0": 7.0, "HISS": 6.6, "HSE06, relaxed": 7.1}, "range_in_decades": 1.0, "H's_rate_over_D's": 1.4}}}, {"hop": "from H₂ to one H on metal and a hydroxyl", "saddles_on_the_way": 3, "H_moves_Å": [2.84, 4.32], "film's_change": {"furthest_move": "O by 0.53 Å", "move_over_0.5_Å": "2 O and 1 Zn", "bonds_broken": "1 Zn–O"}, "saddle": {"its_unstable_mode_moves_most": "H", "hydrogen": [{"nearest_O_Å": 2.437, "its_metals": "Zn at 1.54 Å (3 O)", "other_H_Å": 2.795, "Bader_charge_e": -0.36}, {"nearest_O_Å": 0.969, "next_O_Å": 2.64, "between_those_O_Å": 3.06, "nearest_O's_metals": "Ga at 1.93 Å (4 O), Zn at 2.11 Å (5 O), Ga at 2.18 Å (5 O)", "other_H_Å": 2.795, "Bader_charge_e": 0.6}], "atoms_within_3.5_Å_of_the_moving_H_xyz": "H 0.00 0.00 0.00; Zn -0.41 1.18 -0.91; O 1.64 -1.49 1.02; O 2.27 0.83 -1.20; O -2.34 1.41 -0.43; Ga 2.74 -0.31 0.23; H -0.18 -1.72 -2.19; O -0.20 0.88 -2.99; Zn -1.89 2.22 1.20; Ga 1.53 0.18 -2.89; Zn 0.94 -3.11 0.58; O -0.11 3.04 -1.51; Ga -3.29 -0.05 -0.90; O 0.44 -1.70 -2.94", "imaginary_wavenumber_cm⁻¹": 142}, "end": {"hydrogen_is": "one H on metal and a hydroxyl", "hydrogen": [{"nearest_O_Å": 2.602, "its_metals": "Zn at 1.66 Å (4 O), Zn at 1.78 Å (3 O)", "other_H_Å": 4.352, "Bader_charge_e": -0.41}, {"nearest_O_Å": 0.967, "next_O_Å": 2.56, "between_those_O_Å": 3.05, "nearest_O's_metals": "Ga at 1.94 Å (4 O), Zn at 2.09 Å (5 O), Ga at 2.19 Å (5 O)", "other_H_Å": 4.352, "Bader_charge_e": 0.59}]}, "end_over_the_start_eV": {"r²SCAN": 0.55, "HSE06": 0.53, "DD-PBE0": 0.51, "HISS": 0.5, "HSE06, relaxed": 0.53}, "barrier_eV": {"r²SCAN": 0.85, "HSE06": 0.9, "DD-PBE0": 0.9, "HISS": 0.92, "HSE06, relaxed": 0.89}, "barrier's_range_across_methods": {"eV": 0.07, "percent_of_their_mean": 7}, "zero-point_change_eV": 0.08, "rates": {"100 °C": {"prefactor_THz": 0.17, "log10_of_the_rate_per_second": {"r²SCAN": -0.3, "HSE06": -0.9, "DD-PBE0": -0.9, "HISS": -1.2, "HSE06, relaxed": -0.8}, "range_in_decades": 0.9, "H's_rate_over_D's": 0.8}, "250 °C": {"prefactor_THz": 0.28, "log10_of_the_rate_per_second": {"r²SCAN": 3.2, "HSE06": 2.8, "DD-PBE0": 2.8, "HISS": 2.6, "HSE06, relaxed": 2.9}, "range_in_decades": 0.6, "H's_rate_over_D's": 1.0}, "400 °C": {"prefactor_THz": 0.35, "log10_of_the_rate_per_second": {"r²SCAN": 5.2, "HSE06": 4.8, "DD-PBE0": 4.8, "HISS": 4.7, "HSE06, relaxed": 4.9}, "range_in_decades": 0.5, "H's_rate_over_D's": 1.1}}}], "notes": ["It also shifts to and from a neighbouring place, over less than 0.2 eV and with too low a barrier back to count as a hop."]}], "note_on_the_runs": "A run of rough relaxations has up to four, with the time of all and the steps of the longest.", "run_times": ["rough r²SCAN relaxations of a search, in our DFT code, 18 runs (164 atoms): 120 to 1,415 s each on 4 vCPUs (AMD EPYC, Intel Xeon).", "rough r²SCAN bands, with their saddles and descents, in our DFT code, 24 runs (164 atoms): 383 to 10,217 s each on 4 vCPUs (AMD EPYC, Intel Xeon).", "rough r²SCAN bands, with their saddles and descents, in our DFT code, 14 runs (164 atoms): 197 to 2,267 s each on 8 vCPUs (AMD EPYC, AMD EPYC 9755, Intel Xeon).", "rough r²SCAN bands, with their saddles and descents, in our DFT code, 7 runs (164 atoms): 13 to 66 s each on one H100.", "r²SCAN saddle search and single point, in our DFT code, 4 runs (164 atoms): 13 to 16 s each on one H100.", "single points in HSE06, DD-PBE0, HISS, with the search for lower states, in our DFT code, 6 runs (164 atoms): 36 to 65 s each on one H100.", "HSE06 saddle search and single point, in our DFT code, 3 runs (164 atoms): 23 to 29 s each on one H100.", "r²SCAN relaxation and single point, in our DFT code, 3 runs (164 atoms): 12 to 13 s each on one H100.", "HSE06 relaxation and single point, in our DFT code, 3 runs (164 atoms): 22 to 28 s each on one H100.", "the whole cell's rough r²SCAN force constants, by finite differences, in our DFT code, 5 runs (164 atoms): 158 to 190 s each on one H100.", "single points in r²SCAN, HSE06, DD-PBE0, HISS, with the search for lower states, in our DFT code, 2 runs (164 atoms): 40 to 45 s each on one H100."]}